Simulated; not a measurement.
{"formula": "Sr3GeO", "space_group": "Imma", "property": "lattice thermal conductivity", "of": {"temperature_K": 300}, "method": {"name": "harmonic phonons by finite displacements in r²SCAN+rVV10", "program": "Our DFT code for the forces and phonopy 4.13 for the interpolation, with our own scripts for the force constants and sums", "known_error": "In our tests of r²SCAN, 11 of 136 crystals with a measured structure had an imaginary mode, and in 7 crystals whose lowest mode was at 20i to 73i cm⁻¹, VASP's lay within 9 cm⁻¹ of it."}, "notes": ["Wavevectors q are in the reciprocal axes of the conventional cell. After ≡ comes the shortest equivalent one.", "The remaining notes are on the crystal's structure and ground state.", "A measured crystal that otherwise matches it is reported with a distortion to a lower symmetry, which the calculated one lacks."], "caution": "The crystal's structure or ground state is in some doubt; see the notes after the results.", "structure": {"cell": {"a": 7.086, "b": 10.046, "c": 7.129}, "sites": [["Sr", "4e", 0, 0.25, 0.061], ["Sr", "8g", 0.25, 0.5316, 0.25], ["Ge", "4e", 0, 0.25, 0.5044], ["O", "4a", 0, 0, 0]], "relaxed_in": "r²SCAN+rVV10", "starting_structure": "a guess, made by putting other elements into another crystal's structure, and relaxing or resizing it with learned potentials"}, "values": {"conductivity_W_per_m_K": null}, "ground_state": {"method": "r²SCAN+rVV10", "program": "our DFT code", "energy_above_hull_meV_per_atom": 0, "magnetic_order": "none"}, "notes_on_the_results": {"notes": ["No conductivity was calculated, since the Boltzmann equation needs every phonon to be real.", "There are imaginary modes at 1 of the 5 wavevectors that were calculated. The lowest calculated mode is 24i cm⁻¹ at the zone-boundary point q = (0, 0, 1) ≡ (0, 1, 0). It has 90% of its kinetic energy on Sr. Sr moves furthest. So the crystal would probably distort at 0 K, unless zero-point motion prevents it. Heat can make such a structure stable, which harmonic phonons can't show.", "The remaining notes are on the crystal's structure and ground state.", "In r²SCAN+rVV10, a gap as narrow as this crystal's is often half the real one, or less."]}, "run_times": {"this_property": ["Our DFT code, r²SCAN+rVV10 single point (10 atoms, 6×6×6 k-mesh): 20 s on 4 vCPUs (AMD EPYC).", "Our DFT code, r²SCAN+rVV10 single point, 45 runs: from 15 s (10 atoms, 6×6×6 k-mesh) to 70 s (20 atoms, 108 k-points) on 16 vCPUs (AMD EPYC), summing to 34 min.", "Our DFT code, r²SCAN DFPT permittivity and Born charges with their ground state (10 atoms, 144 k-points, 8×8×8 k-mesh for the density and further k-points of its own for the field's response): 2.0 min on 16 vCPUs (AMD EPYC).", "phonopy, phonon spectrum and thermal properties from given force constants (10 atoms): 2 s on 4 vCPUs (Intel Xeon).", "phonopy, phonon density of states from given force constants (10 atoms): 2 s on 4 vCPUs (Intel Xeon).", "Together these used 9.6 vCPU-hours."]}}